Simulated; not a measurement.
{"material": "P6₃mc CdBr₂(0001) [4H polytype] on I-42d AgInS₂(101)", "family": "junctions of semiconductors and insulators", "design": {"substrate": "AgInS2", "film": "CdBr2", "fit": 1}, "method": "One abrupt interface between two stoichiometric slabs in vacuum, at 0 K, with the film strained to the substrate. Indices are on the axes of each space group's standard setting. Each crystal was relaxed beforehand in r²SCAN+rVV10 in VASP. The learned potential PET-MAD ranked its faces and endings, and with D3 chose the arrangement, and but for magnetic metals and some other magnets set the film's thinning and inner displacements and each slab's far face, which DFT holds as they are. r²SCAN+rVV10 in our DFT code (PAW, 480 eV, dipole correction) relaxed up to 6 Å on each side of the interface, and the same atoms of each slab alone, for up to three pairs of endings. The values are those of the pair with the highest work of separation less the cost of its two cuts, which is the potential's less what the bare slabs gain in DFT. Band edges are those of the unstrained bulk crystals in HSE06, plus any spin–orbit shift from r²SCAN in VASP, lined up by the atoms' potentials in each slab's middle, and followed to the interface along any field there.", "check_against_measurements": {"summary": "The valence offsets were compared with published measurements on 103 pairs, whatever face was measured, and the conduction offsets on 40, many of them derived from measured gaps. They were 0.91 and 0.93 eV off (root mean square). Half of the valence offsets were within 0.38 eV, but 19 missed by over 1 eV, and the worst by 3.9 eV. Sorted afterwards, those with a face that is said to be made neutral by a partly filled plane, or with a warning of a field, did no better than predicting no change, and those with a gap of over 6 eV were about 1.2 eV off. The work and the dipole are unchecked. About a fifth of the library was added after this comparison: most of its magnets, ordered alloys and semimetals, every crystal of over 24 atoms, and those with Pr, Nd or a noble gas.", "properties": {"valence offset": {"bar": "missed, with a mean error in a change of 0.92 eV, against a bar of 0.35 and 1.76 for predicting no change", "least_change_taken_as_resolved": "0.95 eV"}, "conduction offset": {"bar": "missed, with a mean error in a change of 0.70 eV, against a bar of 0.35 and 1.42 for predicting no change", "least_change_taken_as_resolved": "0.95 eV"}}}, "known_limit": "Our DFT code often warns that a k-mesh, which is shifted off Γ, lacks the crystal's symmetry. For 107 bulk crystals with that warning, the HSE06 gaps were within 0.1 eV of VASP's. Its effect on the slabs is untested.", "warnings": ["Nothing tests how far the two crystals would react in time, or whether this interface could be grown. Other faces, endings or oxygen contents can give very different values."], "substrate": {"formula": "AgInS2", "space_group": "I-42d", "lattice_lengths_A": [5.877, 5.877, 11.228], "face": "(101)", "cells_in_the_ending": 1, "outer_planes_before_relaxing": "Ag, S at 0.7 Å, Ag at 1.3 Å, S at 2.0 Å", "on_the_relaxed_bare_face": "each element's outermost atom lies at a depth of 0.0 Å for S, 0.6 Å for Ag and 2.1 Å for In", "hse06_gap_eV": 1.45, "r2scan_rvv10_gap_without_spin_orbit_coupling_eV": 0.78, "spin_orbit_coupling_included": true, "bare_ionisation_energy_eV": 6.26, "bare_electron_affinity_eV": 4.8}, "film": {"formula": "CdBr2", "space_group": "P6_3mc", "lattice_lengths_A": [3.99, 3.99, 12.612], "face": "(0001)", "cells_in_the_ending": 1, "outer_planes_before_relaxing": "Br, Cd at 1.6 Å", "on_the_relaxed_bare_face": "each element's outermost atom lies at a depth of 0.0 Å for Br and 1.6 Å for Cd", "note": "The lattice lengths are the unstrained crystal's, and the bare levels the strained film's.", "hse06_gap_eV": 3.89, "r2scan_rvv10_gap_without_spin_orbit_coupling_eV": 3.42, "spin_orbit_coupling_included": true, "bare_ionisation_energy_eV": 7.83, "bare_electron_affinity_eV": 3.94}, "fit": "8 cells of CdBr₂(0001) on 3 of AgInS₂(101), with [1-100] along [11-1], in 111.7 Å² and 216 atoms; the film is strained by +2.1% and −0.8% in the plane and −0.1% along its normal", "values": {"valence_offset_eV": -1.74, "conduction_offset_eV": 0.69, "work_of_separation_J_per_m2": 0.19, "shortest_distance_across_A": 3.36, "interface_dipole_eV": -0.17, "alignment": "straddling (type I), with the lower conduction edge in AgInS₂ and the higher valence edge in AgInS₂"}, "standard_errors": {}, "definitions": {"valence_offset_eV": "The film's valence edge less the substrate's.", "conduction_offset_eV": "The film's conduction edge less the substrate's.", "work_of_separation_J_per_m2": "The energy to part the interface into two relaxed slabs, with the film still strained.", "shortest_distance_across_A": "The shortest distance between an atom of the substrate and one of the film.", "interface_dipole_eV": "How far joining raises the film's levels against the substrate's, from where a common vacuum level puts them."}, "search": ["the learned potential PET-MAD, with D3's dispersion, relaxed 32 placings of 2 pairs of endings, and has a work of separation of 0.22 J/m² for this one", "AgInS₂ ends, before relaxing and in one cell of its face, in Ag, S at 0.7 Å, Ag at 1.3 Å, S at 2.0 Å", "CdBr₂ ends, before relaxing and in one cell of its face, in Br, Cd at 1.6 Å", "this CdBr₂ is the 4H polytype, with four planes of anions to a repeat"], "other_endings": ["in the same DFT with AgInS₂ ending in S, In at 0.6 Å, S at 1.2 Å, In at 1.9 Å, which ranks 0.02 J/m² behind: valence offset −1.55 eV, conduction offset +0.89 eV, dipole −0.14 eV and work of separation 0.17 J/m², with a bare ionisation energy of 6.42 eV for AgInS₂ and Br–S nearest across (its joined cell's furthest atom, of In, moved 0.77 Å)"], "bonding": "shortest distance across 3.36 Å (Br–S, the film's atom first); contacts within 1.17 times their covalent radii and 0.7 Å of both atoms' shortest: none", "structure": {"cell_A": [[-2.938, 6.336, 0.0], [-14.692, -6.336, 0.0], [0.0, 0.0, 64.0]], "symbols": "S In S In S Ag S Ag S In S In S Ag S Ag S In S In S Ag S Ag S In S In S Ag S Ag S In S In S Ag S Ag S In S In S Ag S Ag S In S In S Ag S Ag S In S In S Ag S Ag S In S In S Ag S Ag S In S In S Ag S Ag S In S In S Ag S Ag S In S In S Ag S Ag S In S In S Ag S Ag S In S In S Ag S Ag S In S In S Ag S Ag Br Cd Br Br Cd Br Br Cd Br Br Cd Br Br Cd Br Br Cd Br Br Cd Br Br Cd Br Br Cd Br Br Cd Br Br Cd Br Br Cd Br Br Cd Br Br Cd Br Br Cd Br Br Cd Br Br Cd Br Br Cd Br Br Cd Br Br Cd Br Br Cd Br Br Cd Br Br Cd Br Br Cd Br Br Cd Br Br Cd Br Br Cd Br Br Cd Br Br Cd Br Br Cd Br Br Cd Br Br Cd Br", "substrate_atoms": 120, "positions_from_the_learned_potential_A": [[-4.53, 4.84, 7.26], [-8.44, 0.31, 8.46], [-7.34, 2.44, 8.16], [-5.87, -2.1, 8.97], [-4.57, -0.1, 9.77], [-6.08, 1.95, 10.28], [-4.31, 3.68, 10.99], [-2.92, -0.75, 11.61], [-7.35, 1.24, 12.36], [-8.82, 3.13, 12.96], [-4.47, -1.28, 13.61], [-5.88, 0.65, 14.26], [-10.28, 2.54, 14.86], [-5.88, 4.5, 15.56], [-7.29, 0.09, 16.21], [-8.82, 2.01, 16.86], [-7.35, 3.96, 17.57], [-5.88, -0.48, 18.17], [-10.34, 1.45, 18.82], [-5.88, 3.37, 19.47], [-4.41, 5.27, 20.07], [-8.82, 0.89, 20.77], [-7.29, 2.81, 21.42], [-5.88, -1.6, 22.07], [-10.28, 0.35, 22.78], [-5.88, 2.25, 23.37], [-4.47, 4.17, 24.02], [-2.94, -0.24, 24.67], [-7.35, 1.66, 25.27], [-8.82, 3.61, 25.98], [-4.35, -0.8, 26.63], [-5.87, 1.12, 27.28], [-10.3, 3.06, 27.96], [-5.9, 4.94, 28.58], [-7.47, 0.57, 29.16], [-8.91, 2.47, 29.94], [-4.54, -1.86, 30.44], [-11.48, 0.51, 30.8], [-9.86, 1.83, 32.07], [-5.82, 3.27, 31.66], [-13.35, -1.5, 7.26], [-2.56, 0.31, 8.46], [-1.46, 2.44, 8.16], [-2.93, 4.23, 8.97], [-16.32, -0.1, 9.77], [-14.89, -4.38, 10.28], [-13.13, -2.66, 10.99], [-14.67, -0.75, 11.61], [-1.47, 1.24, 12.36], [-2.94, 3.13, 12.96], [-16.22, -1.28, 13.61], [-14.69, -5.69, 14.26], [-4.41, 2.54, 14.86], [-14.69, -1.84, 15.56], [-1.41, 0.09, 16.21], [-2.94, 2.01, 16.86], [-16.16, -2.37, 17.57], [-2.94, 5.86, 18.17], [-4.47, 1.45, 18.82], [-14.69, -2.96, 19.47], [-13.22, -1.07, 20.07], [-2.94, 0.89, 20.77], [-1.41, 2.81, 21.42], [-2.94, 4.74, 22.07], [-4.41, 0.35, 22.78], [-14.69, -4.09, 23.37], [-13.28, -2.16, 24.02], [-14.69, -0.24, 24.67], [-1.47, 1.66, 25.27], [-2.94, 3.61, 25.98], [-16.1, -0.8, 26.63], [-14.7, -5.22, 27.29], [-4.4, 3.08, 27.99], [-14.73, -1.4, 28.6], [-1.59, 0.57, 29.2], [-3.05, 2.46, 29.99], [-16.32, -1.85, 30.46], [-5.64, 0.48, 30.78], [-4.04, 1.77, 32.08], [-14.61, -2.99, 31.67], [-7.47, -1.5, 7.26], [-14.32, 0.31, 8.46], [-10.28, -3.89, 8.16], [-11.74, -2.1, 8.97], [-10.44, -0.1, 9.77], [-11.96, 1.95, 10.28], [-7.25, -2.66, 10.99], [-8.8, -0.75, 11.61], [-13.22, 1.24, 12.36], [-11.75, -3.2, 12.96], [-10.34, -1.28, 13.61], [-11.75, 0.65, 14.26], [-13.22, -3.79, 14.86], [-8.82, -1.84, 15.56], [-13.16, 0.09, 16.21], [-11.75, -4.33, 16.86], [-10.28, -2.37, 17.57], [-11.75, -0.48, 18.17], [-13.28, -4.89, 18.82], [-8.82, -2.96, 19.47], [-7.35, -1.07, 20.07], [-14.69, 0.89, 20.77], [-10.22, -3.53, 21.42], [-11.75, -1.6, 22.07], [-16.16, 0.35, 22.78], [-11.75, 2.25, 23.37], [-7.41, -2.16, 24.02], [-8.82, -0.24, 24.67], [-13.22, 1.66, 25.27], [-11.75, -2.73, 25.98], [-10.22, -0.8, 26.63], [-11.79, 1.09, 27.3], [-13.22, -3.26, 27.98], [-8.84, -1.41, 28.58], [-13.35, 0.56, 29.22], [-11.85, -3.87, 29.98], [-10.42, -1.85, 30.45], [-14.43, -5.81, 30.81], [-12.83, -4.49, 32.09], [-8.73, -3.04, 31.64], [-15.44, -3.32, 56.74], [-2.1, 1.17, 55.19], [-14.47, -5.43, 53.65], [-2.08, 1.19, 50.5], [-15.42, -3.3, 48.94], [-14.44, -5.4, 47.39], [-15.43, -3.3, 44.21], [-2.08, 1.19, 42.65], [-14.45, -5.41, 41.08], [-2.12, 1.21, 37.95], [-15.4, -3.26, 36.47], [-14.49, -5.41, 34.91], [-4.43, 1.44, 56.74], [-5.77, -0.41, 55.19], [-3.45, -0.68, 53.65], [-5.75, -0.39, 50.5], [-4.4, 1.46, 48.94], [-3.42, -0.65, 47.39], [-4.41, 1.45, 44.21], [-5.76, -0.4, 42.65], [-3.43, -0.66, 41.08], [-5.72, -0.36, 37.91], [-4.39, 1.47, 36.33], [-3.4, -0.66, 34.8], [-4.06, 5.4, 56.74], [-5.4, 3.55, 55.19], [-3.08, 3.28, 53.65], [-5.38, 3.57, 50.5], [-4.04, 5.42, 48.94], [-3.06, 3.31, 47.39], [-4.04, 5.41, 44.21], [-5.39, 3.56, 42.65], [-3.06, 3.3, 41.08], [-5.39, 3.55, 37.93], [-4.03, 5.44, 36.49], [-3.0, 3.37, 34.92], [-8.1, -0.15, 56.74], [-9.44, -2.0, 55.19], [-7.12, -2.26, 53.65], [-9.42, -1.97, 50.5], [-8.08, -0.13, 48.94], [-7.1, -2.24, 47.39], [-8.08, -0.13, 44.21], [-9.43, -1.98, 42.65], [-7.1, -2.25, 41.08], [-9.39, -1.98, 37.98], [-8.07, -0.12, 36.42], [-7.1, -2.19, 34.84], [-7.73, 3.81, 56.74], [-9.08, 1.96, 55.19], [-6.75, 1.7, 53.65], [-9.06, 1.99, 50.5], [-7.71, 3.83, 48.94], [-6.73, 1.72, 47.39], [-7.72, 3.83, 44.21], [-9.06, 1.98, 42.65], [-6.74, 1.71, 41.08], [-9.04, 2.01, 37.92], [-7.69, 3.86, 36.36], [-6.75, 1.74, 34.79], [-11.77, -1.73, 56.74], [-13.12, -3.58, 55.19], [-10.79, -3.85, 53.65], [-13.1, -3.56, 50.5], [-11.75, -1.71, 48.94], [-10.77, -3.82, 47.39], [-11.76, -1.72, 44.21], [-13.1, -3.56, 42.65], [-10.78, -3.83, 41.08], [-13.06, -3.56, 37.92], [-11.72, -1.71, 36.42], [-10.7, -3.81, 34.83], [-11.4, 2.23, 56.74], [-12.75, 0.38, 55.19], [-10.43, 0.11, 53.65], [-12.73, 0.4, 50.5], [-11.38, 2.25, 48.94], [-10.4, 0.14, 47.39], [-11.39, 2.24, 44.21], [-12.73, 0.4, 42.65], [-10.41, 0.13, 41.08], [-12.74, 0.4, 37.93], [-11.37, 2.26, 36.42], [-10.41, 0.1, 34.88], [-15.08, 0.65, 56.74], [-16.42, -1.2, 55.19], [-14.1, -1.47, 53.65], [-16.4, -1.18, 50.5], [-15.06, 0.67, 48.94], [-14.08, -1.44, 47.39], [-15.06, 0.66, 44.21], [-16.41, -1.19, 42.65], [-14.08, -1.45, 41.08], [-16.35, -1.14, 37.98], [-15.03, 0.66, 36.34], [-14.06, -1.45, 34.79]], "relaxed_positions_A": [[-4.53, 4.84, 7.26], [-8.44, 0.31, 8.46], [-7.34, 2.44, 8.16], [-5.87, -2.1, 8.97], [-4.57, -0.1, 9.77], [-6.08, 1.95, 10.28], [-4.31, 3.68, 10.99], [-2.92, -0.75, 11.61], [-7.35, 1.24, 12.36], [-8.82, 3.13, 12.96], [-4.47, -1.28, 13.61], [-5.88, 0.65, 14.26], [-10.28, 2.54, 14.86], [-5.88, 4.5, 15.56], [-7.29, 0.09, 16.21], [-8.82, 2.01, 16.86], [-7.35, 3.96, 17.57], [-5.88, -0.48, 18.17], [-10.34, 1.45, 18.82], [-5.88, 3.37, 19.47], [-4.41, 5.27, 20.07], [-8.82, 0.89, 20.77], [-7.29, 2.81, 21.42], [-5.88, -1.6, 22.07], [-10.28, 0.35, 22.78], [-5.88, 2.25, 23.37], [-4.47, 4.17, 24.02], [-2.94, -0.24, 24.67], [-7.35, 1.66, 25.27], [-8.82, 3.61, 25.98], [-4.35, -0.8, 26.63], [-5.85, 1.14, 27.27], [-10.29, 3.07, 27.97], [-5.89, 4.95, 28.58], [-7.47, 0.58, 29.15], [-8.89, 2.48, 29.94], [-4.53, -1.86, 30.46], [-11.5, 0.49, 30.8], [-9.86, 1.82, 32.05], [-5.83, 3.25, 31.66], [-13.35, -1.5, 7.26], [-2.56, 0.31, 8.46], [-1.46, 2.44, 8.16], [-2.93, 4.23, 8.97], [-16.32, -0.1, 9.77], [-14.89, -4.38, 10.28], [-13.13, -2.66, 10.99], [-14.67, -0.75, 11.61], [-1.47, 1.24, 12.36], [-2.94, 3.13, 12.96], [-16.22, -1.28, 13.61], [-14.69, -5.69, 14.26], [-4.41, 2.54, 14.86], [-14.69, -1.84, 15.56], [-1.41, 0.09, 16.21], [-2.94, 2.01, 16.86], [-16.16, -2.37, 17.57], [-2.94, 5.86, 18.17], [-4.47, 1.45, 18.82], [-14.69, -2.96, 19.47], [-13.22, -1.07, 20.07], [-2.94, 0.89, 20.77], [-1.41, 2.81, 21.42], [-2.94, 4.74, 22.07], [-4.41, 0.35, 22.78], [-14.69, -4.09, 23.37], [-13.28, -2.16, 24.02], [-14.69, -0.24, 24.67], [-1.47, 1.66, 25.27], [-2.94, 3.61, 25.98], [-16.1, -0.8, 26.63], [-14.68, -5.21, 27.28], [-4.39, 3.09, 28.0], [-14.73, -1.4, 28.59], [-1.59, 0.59, 29.19], [-3.03, 2.47, 29.99], [-16.3, -1.85, 30.48], [-5.67, 0.47, 30.77], [-4.04, 1.76, 32.07], [-14.61, -3.02, 31.67], [-7.47, -1.5, 7.26], [-14.32, 0.31, 8.46], [-10.28, -3.89, 8.16], [-11.74, -2.1, 8.97], [-10.44, -0.1, 9.77], [-11.96, 1.95, 10.28], [-7.25, -2.66, 10.99], [-8.8, -0.75, 11.61], [-13.22, 1.24, 12.36], [-11.75, -3.2, 12.96], [-10.34, -1.28, 13.61], [-11.75, 0.65, 14.26], [-13.22, -3.79, 14.86], [-8.82, -1.84, 15.56], [-13.16, 0.09, 16.21], [-11.75, -4.33, 16.86], [-10.28, -2.37, 17.57], [-11.75, -0.48, 18.17], [-13.28, -4.89, 18.82], [-8.82, -2.96, 19.47], [-7.35, -1.07, 20.07], [-14.69, 0.89, 20.77], [-10.22, -3.53, 21.42], [-11.75, -1.6, 22.07], [-16.16, 0.35, 22.78], [-11.75, 2.25, 23.37], [-7.41, -2.16, 24.02], [-8.82, -0.24, 24.67], [-13.22, 1.66, 25.27], [-11.75, -2.73, 25.98], [-10.22, -0.8, 26.63], [-11.76, 1.11, 27.29], [-13.22, -3.25, 27.99], [-8.84, -1.4, 28.58], [-13.35, 0.57, 29.2], [-11.83, -3.86, 29.97], [-10.4, -1.85, 30.47], [-14.45, -5.82, 30.81], [-12.82, -4.51, 32.08], [-8.73, -3.06, 31.65], [-15.46, -3.33, 56.75], [-2.11, 1.16, 55.2], [-14.48, -5.44, 53.65], [-2.09, 1.18, 50.51], [-15.44, -3.31, 48.95], [-14.46, -5.41, 47.39], [-15.44, -3.31, 44.21], [-2.1, 1.18, 42.65], [-14.46, -5.42, 41.09], [-2.12, 1.21, 37.97], [-15.41, -3.27, 36.46], [-14.49, -5.41, 34.91], [-4.44, 1.43, 56.75], [-5.78, -0.42, 55.2], [-3.46, -0.69, 53.65], [-5.76, -0.4, 50.51], [-4.42, 1.45, 48.95], [-3.44, -0.66, 47.39], [-4.42, 1.44, 44.21], [-5.77, -0.41, 42.65], [-3.44, -0.67, 41.09], [-5.72, -0.36, 37.91], [-4.39, 1.47, 36.3], [-3.39, -0.66, 34.81], [-4.07, 5.39, 56.75], [-5.42, 3.54, 55.2], [-3.09, 3.27, 53.65], [-5.39, 3.56, 50.51], [-4.05, 5.41, 48.95], [-3.07, 3.3, 47.39], [-4.06, 5.4, 44.21], [-5.4, 3.55, 42.65], [-3.08, 3.29, 41.09], [-5.39, 3.55, 37.94], [-4.03, 5.44, 36.49], [-3.0, 3.39, 34.91], [-8.11, -0.16, 56.75], [-9.46, -2.01, 55.2], [-7.13, -2.27, 53.65], [-9.44, -1.98, 50.51], [-8.09, -0.14, 48.95], [-7.11, -2.25, 47.39], [-8.1, -0.14, 44.21], [-9.44, -1.99, 42.65], [-7.12, -2.26, 41.09], [-9.39, -1.98, 37.98], [-8.06, -0.12, 36.42], [-7.09, -2.18, 34.84], [-7.74, 3.8, 56.75], [-9.09, 1.95, 55.2], [-6.77, 1.69, 53.65], [-9.07, 1.98, 50.51], [-7.72, 3.82, 48.95], [-6.74, 1.71, 47.39], [-7.73, 3.82, 44.21], [-9.07, 1.97, 42.65], [-6.75, 1.7, 41.09], [-9.04, 2.01, 37.93], [-7.69, 3.86, 36.36], [-6.74, 1.74, 34.79], [-11.78, -1.74, 56.75], [-13.13, -3.59, 55.2], [-10.81, -3.86, 53.65], [-13.11, -3.57, 50.51], [-11.76, -1.72, 48.95], [-10.78, -3.83, 47.39], [-11.77, -1.73, 44.21], [-13.11, -3.57, 42.65], [-10.79, -3.84, 41.09], [-13.06, -3.56, 37.93], [-11.73, -1.71, 36.42], [-10.69, -3.8, 34.83], [-11.42, 2.22, 56.75], [-12.76, 0.37, 55.2], [-10.44, 0.1, 53.65], [-12.74, 0.39, 50.51], [-11.4, 2.24, 48.95], [-10.41, 0.13, 47.39], [-11.4, 2.23, 44.21], [-12.75, 0.39, 42.65], [-10.42, 0.12, 41.09], [-12.74, 0.41, 37.94], [-11.36, 2.26, 36.4], [-10.41, 0.1, 34.89], [-15.09, 0.64, 56.75], [-16.44, -1.21, 55.2], [-14.11, -1.48, 53.65], [-16.41, -1.19, 50.51], [-15.07, 0.65, 48.95], [-14.09, -1.45, 47.39], [-15.07, 0.65, 44.21], [-16.42, -1.2, 42.65], [-14.1, -1.46, 41.09], [-16.35, -1.14, 37.98], [-15.03, 0.66, 36.33], [-14.06, -1.45, 34.79]], "largest_force_eV_per_A": 0.017}, "run_times": ["structure search with the learned potential PET-MAD and D3 (216 atoms): 389 s on 16 vCPUs (AMD EPYC).", "r²SCAN+rVV10 potentials and edges of a bulk crystal in our DFT code, 2 runs (6 to 8 atoms): 5 to 7 s each on 16 vCPUs (AMD EPYC).", "HSE06 band edges of a bulk crystal in our DFT code, 2 runs (6 to 8 atoms): 9 to 20 s each on 16 vCPUs (AMD EPYC).", "r²SCAN+rVV10 relaxation of a slab in our DFT code, 5 runs (96 to 216 atoms): 53 to 480 s each on 16 vCPUs (AMD EPYC, Intel Xeon).", "r²SCAN+rVV10 single point of a slab in our DFT code, 2 runs (216 atoms): 246 to 267 s each on 60 vCPUs (AMD EPYC, Intel Xeon).", "r²SCAN+rVV10 single point of a slab in our DFT code, 3 runs (96 to 120 atoms): 63 to 134 s each on 16 vCPUs (AMD EPYC, Intel Xeon)."]}